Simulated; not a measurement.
{"formula": "MnPd10", "space_group": "C2/m", "property": "magnetic ground state among collinear orders", "method": {"name": "r²SCAN", "program": "dft", "known_error": "On metals of V to Ni other than oxides and halides in our tests, it told rightly whether a magnet has a net moment or is an antiferromagnet in 82 of 96, made strong magnets' net moments 14% too large on average, and gave moments to 13 of 22 that have no magnetic order. Its competing phases and elements may have used any of our builds. Put on one zero, their energies agreed within 0.13 meV per atom in nine of ten, but about one magnetic run in fifty ended in another state."}, "notes": ["The moments are spins alone, and a site's is that within a sphere whose radius is about 0.4 of its atom's shortest bond.", "A label such as Pd1 counts that element's sites, in the structure's order.", "Moments that are too large can reverse the polarisation's sign, as they do in iron.", "In our tests r²SCAN made most magnetic metals' net moments too large, a few by over half. A weak moment can be several times too large, and even a large one may not be real."], "caution": "Some of these results are doubtful; see the notes after them.", "structure": {"cell": {"a": 14.097, "b": 3.907, "c": 6.181, "beta": 105.28}, "sites": [["Mn", "2a", 0, 0, 0], ["Pd", "4i", 0.0902, 0, 0.4482], ["Pd", "4i", 0.1807, 0, 0.9109], ["Pd", "4i", 0.2747, 0, 0.3655], ["Pd", "4i", 0.3653, 0, 0.8207], ["Pd", "4i", 0.4551, 0, 0.2708]], "relaxed_in": "r²SCAN", "starting_structure": "a guess, made by putting other elements into another crystal's structure, and relaxing or resizing it with learned potentials"}, "values": {"magnetic_order": "ferromagnetic", "kind_of_order_is_decided_in_this_method": true, "net_moment_μB_per_formula_unit": 7.75, "magnetisation_T": 0.55, "site_moments_μB": {"Mn": 4.18, "Pd1": 0.36, "Pd2": 0.36, "Pd3": 0.36, "Pd4": 0.37, "Pd5": 0.37}, "spin_polarisation_at_fermi_level_percent": -56, "list_of_orders": [{"order": "parallel spins", "energy_meV_per_magnetic_atom": 0}, {"order": "spins opposed in none of the Mn–Mn pairs at 3.91 Å, none at 6.18 Å and 1/4 at 7.31 Å", "energy_meV_per_magnetic_atom": 22}, {"order": "spins opposed in none of the Mn–Mn pairs at 3.91 Å, none at 6.18 Å and half at 7.31 Å", "energy_meV_per_magnetic_atom": 45}, {"order": "spins opposed in all of the Mn–Mn pairs at 3.91 Å, all at 6.18 Å and 1/4 at 7.31 Å", "energy_meV_per_magnetic_atom": 56}]}, "ground_state": {"method": "r²SCAN", "program": "dft", "energy_above_hull_meV_per_atom": 0}, "notes_on_the_results": {"notes": ["By their coarse meshes of k-points, the list's energies can be several meV off.", "The polarisation is averaged over about 0.1 eV, and is negative since it favours the minority spin.", "This is the lowest state found from eight collinear starts. The list's distances and energies, per Mn, are from rougher runs with fewer k-points, on the structure relaxed from parallel spins. With the two compared states relaxed and with the full k-points, the best other state of short period (spins opposed in none of the pairs at 3.91 Å, none at 6.18 Å and half at 7.31 Å) lies 48 meV per Mn higher. An order that turns over less often, as with two layers up and two down, or unevenly, as with one spin in four, lies closer to parallel spins, at +28 meV per Mn with the full k-points, but isn't counted as the best other state. The list leaves out further states, from +60 up."]}}